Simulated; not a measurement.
{"formula": "HgAtF", "space_group": "P-1", "property": "orbital make-up of the electronic states", "method": {"name": "r²SCAN+rVV10, with Löwdin's projections of the states", "program": "our DFT code", "known_error": "In our tests on 61 crystals, our DFT code and VASP agreed within 0.05 eV on a centre and 1 point on a share nine times in ten, but another choice of orbitals often changes a share by 10 to 60% of itself, and typically moves a centre by 0.1 eV, or by 0.3 for an early metal's d and 0.7 for a metal's p."}, "notes": ["Our DFT code projects the states on free atoms' orbitals, made orthogonal by Löwdin's method, and our own script averages over energy, so counts and shares are approximate.", "A shell's centre is the mean energy of the middle 80% of its filled states, over all its element's atoms, and its marks are the means around their 10% and 90% points. Its count includes its share of the bonds, so a formally empty shell has one too.", "What a shell has below the lowest energy that is counted, as in the 2s bands of N, O and F, is left out, so its count can be short.", "Energies are from the valence-band top, and states are counted down to −12 eV, or −17 for Hg 5d. A shell may have gaps between its marks, so its centre is a mean and needn't be a level. Weight in a distant band can pull a mark far out, and the centre too.", "The shares of the highest filled and the lowest empty state are means over any states that are degenerate with them. Those within 0.3 eV can differ, since a flatter band nearby can outweigh that state.", "These states are calculated without spin–orbit coupling, which would split At 6p and Hg 5d, and could mix or swap the make-up of the band edges.", "The remaining notes are on the crystal's structure and ground state.", "Nearly all the compounds of At from which the hull is built are copies of like elements' compounds, so a missing competing phase is likelier than usual.", "Spin–orbit coupling, left out unless a result names it, is strong in At. In our r²SCAN tests it raised four astatides' formation energies by 0.2 eV per At atom, lowered KAtF₄'s by as much, and narrowed the astatides' gaps by up to 0.9 eV.", "The ground state's two gaps alone don't show whether spin–orbit coupling has inverted the bands.", "With spin–orbit coupling a gap in r²SCAN+rVV10 is usually too narrow, unless the bands are inverted, so it needn't be nearer the real one than the gap without."], "caution": "Some of these results are doubtful; see the notes after them.", "structure": {"cell": {"a": 4.374, "b": 4.321, "c": 9.349, "alpha": 89.63, "beta": 81.46, "gamma": 89.75}, "sites": [["Hg", "2i", 0.2168, 0.2513, 0.357], ["At", "2i", 0.2652, 0.7525, 0.8477], ["F", "2i", 0.2033, 0.749, 0.4742]], "relaxed_in": "r²SCAN+rVV10", "starting_structure": "a guess, made by putting other elements into another crystal's structure, with its cell estimated from like compounds, by learned potentials and a fit to DFT's volumes"}, "values": {"filled_shells": {"Hg 5d": {"electrons_per_atom": 9.9, "centre_eV": -6.06, "lower_mark_eV": -6.9, "upper_mark_eV": -4.3}, "At 6p": {"electrons_per_atom": 5.3, "centre_eV": -1.72, "lower_mark_eV": -4.3, "upper_mark_eV": -0.4}, "F 2p": {"electrons_per_atom": 5.7, "centre_eV": -4.0, "lower_mark_eV": -6.7, "upper_mark_eV": -2.4}}, "shares_within_0.3_eV_of_the_valence_band_top_percent": {"At 6p": 94, "Hg 5d": 3, "F 2p": 1, "the rest": 1}, "shares_within_0.3_eV_of_the_conduction_band_bottom_percent": {"At 6p": 36, "F 2p": 4, "Hg 5d": 3, "the rest": 57}, "shares_of_the_highest_filled_state_percent": {"At 6p": 97, "Hg 5d": 2, "F 2p": 1}, "shares_of_the_lowest_empty_state_percent": {"At 6p": 33, "F 2p": 4, "Hg 5d": 3, "the rest": 60}}, "ground_state": {"method": "r²SCAN+rVV10", "program": "our DFT code", "energy_above_hull_meV_per_atom": 21, "magnetic_order": "none"}, "notes_on_the_results": {"notes": ["The rest of the states lies in shells that aren't named, such as most elements' outer s, or in no orbital, as between the atoms. At the conduction-band bottom it is so large that the named shells are a poor description. Most metals' empty p shells aren't projected on, so their neighbours' counts and shares take in part of that weight.", "The remaining notes are on the crystal's structure and ground state.", "The crystal's structure is within 0.1 Å of space group P2_1/m.", "At its size, the gap in r²SCAN+rVV10 is typically 20 to 40% too narrow, by our tests, and can be under half the real one."]}, "run_times": {"this_property": ["Our DFT code, r²SCAN+rVV10 single point with density of states (6 atoms, 196 k-points, 1,014-point k-mesh for the density of states): 42 s on 16 vCPUs (Intel Xeon)."]}}